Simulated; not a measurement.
{"material": "R-3m CdCN₂(01-12) on P-3m1 Ge₂Sb₂Te₅(0001)", "family": "junctions of semiconductors and insulators", "design": {"substrate": "Ge2Sb2Te5", "film": "CdCN2", "fit": 1}, "method": "One abrupt interface between two stoichiometric slabs in vacuum, at 0 K, with the film strained to the substrate. Indices are on the axes of each space group's standard setting. Each crystal was relaxed beforehand in r²SCAN+rVV10 in VASP. The learned potential PET-MAD ranked its faces and endings, and with D3 chose the arrangement, and but for magnetic metals and some other magnets set the film's thinning and inner displacements and each slab's far face, which DFT holds as they are. r²SCAN+rVV10 in our DFT code (PAW, 480 eV, dipole correction) relaxed up to 6 Å on each side of the interface, and the same atoms of each slab alone, for up to three pairs of endings. The values are those of the pair with the highest work of separation less the cost of its two cuts, which is the potential's less what the bare slabs gain in DFT. Band edges are those of the unstrained bulk crystals in HSE06, plus any spin–orbit shift from r²SCAN in VASP, lined up by the atoms' potentials in each slab's middle, and followed to the interface along any field there.", "check_against_measurements": {"summary": "The valence offsets were compared with published measurements on 103 pairs, whatever face was measured, and the conduction offsets on 40, many of them derived from measured gaps. They were 0.91 and 0.93 eV off (root mean square). Half of the valence offsets were within 0.38 eV, but 19 missed by over 1 eV, and the worst by 3.9 eV. Sorted afterwards, those with a face that is said to be made neutral by a partly filled plane, or with a warning of a field, did no better than predicting no change, and those with a gap of over 6 eV were about 1.2 eV off. The work and the dipole are unchecked. About a fifth of the library was added after this comparison: most of its magnets, ordered alloys and semimetals, every crystal of over 24 atoms, and those with Pr, Nd or a noble gas.", "properties": {"valence offset": {"bar": "missed, with a mean error in a change of 0.92 eV, against a bar of 0.35 and 1.76 for predicting no change", "least_change_taken_as_resolved": "0.95 eV"}, "conduction offset": {"bar": "missed, with a mean error in a change of 0.70 eV, against a bar of 0.35 and 1.42 for predicting no change", "least_change_taken_as_resolved": "0.95 eV"}}}, "known_limit": "Our DFT code often warns that a k-mesh, which is shifted off Γ, lacks the crystal's symmetry. For 107 bulk crystals with that warning, the HSE06 gaps were within 0.1 eV of VASP's. Its effect on the slabs is untested.", "warnings": ["Spin–orbit coupling may close or invert Ge₂Sb₂Te₅'s gap, which these edges don't allow for, so they may be out by a few tenths of an eV.", "Ge₂Sb₂Te₅ is a small ordered cell, which stands for a crystal whose mixed atoms are usually disordered. Its gap and band edges may differ from a random one's by a few tenths of an eV.", "Nothing tests how far the two crystals would react in time, or whether this interface could be grown. Other faces, endings or oxygen contents can give very different values."], "substrate": {"formula": "Ge2Sb2Te5", "space_group": "P-3m1", "lattice_lengths_A": [4.243, 4.243, 17.33], "face": "(0001)", "cells_in_the_ending": 1, "outer_planes_before_relaxing": "Te, Sb at 1.7 Å", "on_the_relaxed_bare_face": "each element's outermost atom lies at a depth of 0.0 Å for Te, 1.7 Å for Sb and 5.4 Å for Ge", "hse06_gap_eV": 0.33, "r2scan_rvv10_gap_without_spin_orbit_coupling_eV": 0.37, "spin_orbit_coupling_included": true, "bare_ionisation_energy_eV": 4.66, "bare_electron_affinity_eV": 4.33}, "film": {"formula": "CdCN2", "space_group": "R-3m", "lattice_lengths_A": [3.533, 3.533, 14.586], "face": "(01-12)", "cells_in_the_ending": 1, "outer_planes_before_relaxing": "N, CdC at 0.5 Å, N at 1.0 Å, N at 2.8 Å", "on_the_relaxed_bare_face": "each element's outermost atom lies at a depth of 0.0 Å for N, 0.3 Å for C and 0.4 Å for Cd", "note": "The lattice lengths are the unstrained crystal's, and the bare levels the strained film's.", "hse06_gap_eV": 3.6, "r2scan_rvv10_gap_without_spin_orbit_coupling_eV": 2.73, "spin_orbit_coupling_included": true, "bare_ionisation_energy_eV": 5.58, "bare_electron_affinity_eV": 1.98}, "fit": "4 cells of CdCN₂(01-12) on 5 of Ge₂Sb₂Te₅(0001), with [2-1-10] along [1-100], in 78.0 Å² and 202 atoms; the film is strained by +4.0% and +0.6% in the plane and −1.6% along its normal", "values": {"valence_offset_eV": -0.72, "conduction_offset_eV": 2.55, "work_of_separation_J_per_m2": 0.41, "shortest_distance_across_A": 3.12, "interface_dipole_eV": 0.2, "alignment": "straddling (type I), with the lower conduction edge in Ge₂Sb₂Te₅ and the higher valence edge in Ge₂Sb₂Te₅"}, "standard_errors": {}, "definitions": {"valence_offset_eV": "The film's valence edge less the substrate's.", "conduction_offset_eV": "The film's conduction edge less the substrate's.", "work_of_separation_J_per_m2": "The energy to part the interface into two relaxed slabs, with the film still strained.", "shortest_distance_across_A": "The shortest distance between an atom of the substrate and one of the film.", "interface_dipole_eV": "How far joining raises the film's levels against the substrate's, from where a common vacuum level puts them."}, "search": ["the learned potential PET-MAD, with D3's dispersion, relaxed 32 placings, and has a work of separation of 0.37 J/m² for this one", "Ge₂Sb₂Te₅ ends, before relaxing and in one cell of its face, in Te, Sb at 1.7 Å", "CdCN₂ ends, before relaxing and in one cell of its face, in N, CdC at 0.5 Å, N at 1.0 Å, N at 2.8 Å"], "other_endings": [], "bonding": "shortest distance across 3.12 Å (Cd–Te, the film's atom first); contacts within 1.17 times their covalent radii and 0.7 Å of both atoms' shortest: Cd–Te 2.6 per nm² at 3.12–3.17 Å", "structure": {"cell_A": [[0.0, 7.35, 0.0], [-10.608, -3.675, 0.0], [0.0, 0.0, 64.8]], "symbols": "Te Sb Te Ge Te Ge Te Sb Te Te Sb Te Ge Te Ge Te Sb Te Te Sb Te Ge Te Ge Te Sb Te Te Sb Te Ge Te Ge Te Sb Te Te Sb Te Ge Te Ge Te Sb Te Te Sb Te Ge Te Ge Te Sb Te Te Sb Te Ge Te Ge Te Sb Te Te Sb Te Ge Te Ge Te Sb Te Te Sb Te Ge Te Ge Te Sb Te Te Sb Te Ge Te Ge Te Sb Te N Cd C N N Cd C N N Cd C N N Cd C N N Cd C N N Cd C N N Cd C N N Cd C N N Cd C N N Cd C N N Cd C N N Cd C N N Cd C N N Cd C N N Cd C N N Cd C N N Cd C N N Cd C N N Cd C N N Cd C N N Cd C N N Cd C N N Cd C N N Cd C N N Cd C N N Cd C N N Cd C N N Cd C N", "substrate_atoms": 90, "positions_from_the_learned_potential_A": [[-6.36, 1.23, 6.71], [-8.48, 0.0, 8.42], [-8.48, 2.45, 10.43], [-6.36, 1.22, 12.09], [-8.49, -0.0, 13.81], [-8.49, 2.45, 15.53], [-6.36, 1.22, 17.19], [-8.49, -0.0, 19.22], [-8.49, 2.45, 20.92], [-6.36, 1.22, 24.03], [-8.49, -0.0, 25.73], [-8.49, 2.45, 27.76], [-6.36, 1.22, 29.42], [-8.49, -0.0, 31.14], [-8.49, 2.45, 32.86], [-6.36, 1.23, 34.53], [-8.48, 0.04, 36.55], [-8.5, 2.45, 38.22], [-2.12, 1.23, 6.71], [-4.24, 0.0, 8.42], [-4.24, 2.45, 10.43], [-2.12, 1.22, 12.09], [-4.24, -0.0, 13.81], [-4.24, 2.45, 15.53], [-2.12, 1.22, 17.19], [-4.24, -0.0, 19.22], [-4.24, 2.45, 20.92], [-2.12, 1.22, 24.03], [-4.24, -0.0, 25.73], [-4.24, 2.45, 27.76], [-2.12, 1.22, 29.42], [-4.24, -0.0, 31.14], [-4.24, 2.45, 32.86], [-2.13, 1.23, 34.51], [-4.25, -0.01, 36.56], [-4.29, 2.45, 38.2], [-4.24, 4.9, 6.71], [-6.36, 3.68, 8.42], [-6.36, -1.22, 10.43], [-4.24, 4.9, 12.09], [-6.36, 3.67, 13.81], [-6.36, -1.22, 15.53], [-4.24, 4.9, 17.19], [-6.36, 3.67, 19.22], [-6.36, -1.22, 20.92], [-4.24, 4.9, 24.03], [-6.36, 3.67, 25.73], [-6.36, -1.22, 27.76], [-4.24, 4.9, 29.42], [-6.36, 3.67, 31.14], [-6.36, -1.22, 32.86], [-4.25, 4.89, 34.51], [-6.38, 3.7, 36.53], [-6.33, -1.23, 38.3], [-8.48, -2.45, 6.71], [-10.6, -3.67, 8.42], [-10.61, -1.22, 10.43], [-8.49, -2.45, 12.09], [0.0, 0.0, 13.81], [0.0, 2.45, 15.53], [-8.49, -2.45, 17.19], [0.0, 0.0, 19.22], [0.0, 2.45, 20.92], [-8.49, -2.45, 24.03], [0.0, 0.0, 25.73], [0.0, 2.45, 27.76], [-8.49, -2.45, 29.42], [0.0, 0.0, 31.14], [0.0, 2.45, 32.86], [-8.49, -2.45, 34.48], [-0.01, 7.34, 36.52], [-0.03, 2.46, 38.21], [-10.6, 1.23, 6.71], [-2.12, 3.68, 8.42], [-2.12, 6.13, 10.43], [0.0, 4.9, 12.09], [-2.12, 3.67, 13.81], [-2.12, 6.12, 15.53], [0.0, 4.9, 17.19], [-2.12, 3.67, 19.22], [-2.12, 6.12, 20.92], [0.0, 4.9, 24.03], [-2.12, 3.67, 25.73], [-2.12, 6.12, 27.76], [0.0, 4.9, 29.42], [-2.12, 3.67, 31.14], [-2.12, 6.12, 32.86], [-10.6, 1.21, 34.55], [-2.13, 3.73, 36.52], [-2.08, 6.13, 38.25], [-3.19, 0.53, 58.09], [-1.8, 6.04, 57.74], [-4.38, 0.53, 57.82], [-0.28, 0.53, 57.52], [-1.92, 2.37, 55.41], [-0.43, 0.54, 55.12], [-3.08, 6.05, 55.03], [-4.25, -1.3, 54.65], [-0.74, 0.49, 52.81], [-4.53, -1.27, 52.33], [-1.87, 0.57, 52.33], [-3.0, 0.66, 51.84], [-4.85, 2.33, 50.03], [-3.34, 0.57, 49.55], [-0.68, 6.09, 49.55], [-1.81, 6.17, 49.07], [-3.66, 0.49, 47.25], [-2.15, 6.08, 46.77], [-4.79, 0.57, 46.77], [-0.62, 0.66, 46.29], [-2.41, 2.44, 44.44], [-0.92, 0.61, 43.99], [-3.59, -1.23, 44.05], [-4.75, -1.22, 43.66], [-1.09, 0.6, 41.6], [-4.92, -1.23, 41.31], [-2.3, 0.59, 41.32], [-3.49, 0.59, 41.06], [-8.49, 4.21, 58.09], [-7.1, 2.37, 57.74], [-9.68, -3.14, 57.82], [-5.59, 4.21, 57.52], [-7.22, -1.31, 55.41], [-5.73, 4.21, 55.12], [-8.39, 2.37, 55.03], [-9.56, 2.38, 54.65], [-6.04, 4.16, 52.81], [-9.83, 2.41, 52.33], [-7.17, 4.25, 52.33], [-8.3, 4.34, 51.84], [-10.16, -1.35, 50.03], [-8.64, 4.24, 49.55], [-5.98, 2.41, 49.55], [-7.11, 2.5, 49.07], [-8.97, 4.16, 47.25], [-7.45, 2.41, 46.77], [-10.1, -3.1, 46.77], [-5.92, 4.34, 46.29], [-7.72, -1.23, 44.44], [-6.22, 4.28, 43.99], [-8.88, 2.45, 44.06], [-10.05, 2.46, 43.69], [-6.4, 4.26, 41.61], [-10.2, 2.45, 41.34], [-7.61, 4.27, 41.32], [-8.8, 4.29, 41.04], [-3.19, 4.21, 58.09], [-1.8, 2.37, 57.74], [-4.38, 4.21, 57.82], [-0.28, 4.21, 57.52], [-1.92, 6.04, 55.41], [-0.43, 4.21, 55.12], [-3.08, 2.37, 55.03], [-4.25, 2.38, 54.65], [-0.74, 4.16, 52.81], [-4.53, 2.41, 52.33], [-1.87, 4.25, 52.33], [-3.0, 4.34, 51.84], [-4.85, -1.35, 50.03], [-3.34, 4.24, 49.55], [-0.68, 2.41, 49.55], [-1.81, 2.5, 49.07], [-3.66, 4.16, 47.25], [-2.15, 2.41, 46.77], [-4.79, 4.25, 46.77], [-0.62, 4.34, 46.29], [-2.42, 6.12, 44.44], [-0.92, 4.28, 43.99], [-3.58, 2.45, 44.06], [-4.74, 2.46, 43.67], [-1.1, 4.3, 41.59], [-4.89, 2.45, 41.33], [-2.31, 4.31, 41.31], [-3.5, 4.32, 41.05], [-8.49, 0.53, 58.09], [-7.1, -1.31, 57.74], [-9.68, 0.53, 57.82], [-5.59, 0.53, 57.52], [-7.22, 2.37, 55.41], [-5.73, 0.54, 55.12], [-8.39, -1.3, 55.03], [-9.56, -1.3, 54.65], [-6.04, 0.49, 52.81], [-9.83, -1.27, 52.33], [-7.17, 0.57, 52.33], [-8.3, 0.66, 51.84], [-10.16, 2.33, 50.03], [-8.64, 0.57, 49.55], [-5.98, -1.26, 49.55], [-7.11, -1.18, 49.07], [-8.97, 0.49, 47.25], [-7.45, -1.27, 46.77], [-10.1, 0.57, 46.77], [-5.92, 0.66, 46.29], [-7.71, 2.44, 44.44], [-6.22, 0.61, 43.99], [-8.89, -1.23, 44.05], [-10.05, -1.22, 43.66], [-6.4, 0.63, 41.61], [-10.22, -1.23, 41.31], [-7.61, 0.62, 41.33], [-8.8, 0.61, 41.08]], "relaxed_positions_A": [[-6.36, 1.23, 6.71], [-8.48, 0.0, 8.42], [-8.48, 2.45, 10.43], [-6.36, 1.22, 12.09], [-8.49, 0.0, 13.81], [-8.49, 2.45, 15.53], [-6.36, 1.22, 17.19], [-8.49, 0.0, 19.22], [-8.49, 2.45, 20.92], [-6.36, 1.22, 24.03], [-8.49, 0.0, 25.73], [-8.49, 2.45, 27.76], [-6.36, 1.22, 29.42], [-8.49, 0.0, 31.14], [-8.49, 2.45, 32.86], [-6.37, 1.23, 34.54], [-8.48, 0.04, 36.57], [-8.49, 2.46, 38.24], [-2.12, 1.23, 6.71], [-4.24, 0.0, 8.42], [-4.24, 2.45, 10.43], [-2.12, 1.22, 12.09], [-4.24, 0.0, 13.81], [-4.24, 2.45, 15.53], [-2.12, 1.22, 17.19], [-4.24, 0.0, 19.22], [-4.24, 2.45, 20.92], [-2.12, 1.22, 24.03], [-4.24, 0.0, 25.73], [-4.24, 2.45, 27.76], [-2.12, 1.22, 29.42], [-4.24, 0.0, 31.14], [-4.24, 2.45, 32.86], [-2.13, 1.23, 34.52], [-4.25, 0.01, 36.58], [-4.29, 2.47, 38.23], [-4.24, 4.9, 6.71], [-6.36, 3.68, 8.42], [-6.36, -1.22, 10.43], [-4.24, 4.9, 12.09], [-6.36, 3.67, 13.81], [-6.36, -1.22, 15.53], [-4.24, 4.9, 17.19], [-6.36, 3.67, 19.22], [-6.36, -1.22, 20.92], [-4.24, 4.9, 24.03], [-6.36, 3.67, 25.73], [-6.36, -1.22, 27.76], [-4.24, 4.9, 29.42], [-6.36, 3.67, 31.14], [-6.36, -1.22, 32.86], [-4.24, 4.9, 34.52], [-6.38, 3.69, 36.54], [-6.35, -1.22, 38.29], [-8.48, -2.45, 6.71], [-10.6, -3.67, 8.42], [-10.61, -1.22, 10.43], [-8.49, -2.45, 12.09], [0.0, 0.0, 13.81], [0.0, 2.45, 15.53], [-8.49, -2.45, 17.19], [0.0, 0.0, 19.22], [0.0, 2.45, 20.92], [-8.49, -2.45, 24.03], [0.0, 0.0, 25.73], [0.0, 2.45, 27.76], [-8.49, -2.45, 29.42], [0.0, 0.0, 31.14], [0.0, 2.45, 32.86], [-8.49, -2.44, 34.5], [-0.01, 7.35, 36.54], [-0.02, 2.47, 38.24], [-10.6, 1.23, 6.71], [-2.12, 3.68, 8.42], [-2.12, 6.13, 10.43], [0.0, 4.9, 12.09], [-2.12, 3.67, 13.81], [-2.12, 6.12, 15.53], [0.0, 4.9, 17.19], [-2.12, 3.67, 19.22], [-2.12, 6.12, 20.92], [0.0, 4.9, 24.03], [-2.12, 3.67, 25.73], [-2.12, 6.12, 27.76], [0.0, 4.9, 29.42], [-2.12, 3.67, 31.14], [-2.12, 6.12, 32.86], [-10.61, 1.22, 34.55], [-2.12, 3.73, 36.54], [-2.09, 6.14, 38.26], [-3.19, 0.54, 58.09], [-1.8, 6.04, 57.74], [-4.38, 0.53, 57.82], [-0.28, 0.53, 57.52], [-1.92, 2.37, 55.41], [-0.43, 0.54, 55.12], [-3.08, 6.05, 55.03], [-4.25, -1.3, 54.65], [-0.74, 0.49, 52.81], [-4.53, -1.27, 52.33], [-1.87, 0.57, 52.32], [-3.0, 0.66, 51.84], [-4.85, 2.33, 50.03], [-3.34, 0.57, 49.55], [-0.68, 6.09, 49.55], [-1.81, 6.17, 49.07], [-3.66, 0.49, 47.25], [-2.15, 6.08, 46.77], [-4.79, 0.57, 46.77], [-0.62, 0.66, 46.29], [-2.41, 2.45, 44.44], [-0.92, 0.61, 44.0], [-3.58, -1.23, 44.04], [-4.74, -1.22, 43.64], [-1.1, 0.6, 41.62], [-4.92, -1.22, 41.33], [-2.31, 0.59, 41.32], [-3.49, 0.59, 41.02], [-8.49, 4.21, 58.09], [-7.1, 2.37, 57.74], [-9.68, -3.14, 57.82], [-5.58, 4.21, 57.52], [-7.22, -1.31, 55.41], [-5.73, 4.21, 55.12], [-8.39, 2.37, 55.03], [-9.56, 2.38, 54.65], [-6.04, 4.17, 52.81], [-9.83, 2.41, 52.33], [-7.17, 4.25, 52.32], [-8.3, 4.34, 51.84], [-10.16, -1.35, 50.03], [-8.64, 4.24, 49.55], [-5.98, 2.41, 49.55], [-7.11, 2.5, 49.07], [-8.97, 4.17, 47.25], [-7.45, 2.41, 46.77], [-10.1, -3.1, 46.77], [-5.92, 4.34, 46.29], [-7.72, -1.23, 44.44], [-6.22, 4.28, 44.0], [-8.88, 2.45, 44.05], [-10.04, 2.45, 43.66], [-6.41, 4.27, 41.62], [-10.21, 2.45, 41.36], [-7.62, 4.28, 41.32], [-8.8, 4.29, 41.02], [-3.19, 4.21, 58.09], [-1.8, 2.37, 57.74], [-4.38, 4.21, 57.82], [-0.28, 4.21, 57.52], [-1.92, 6.04, 55.41], [-0.43, 4.21, 55.12], [-3.08, 2.37, 55.03], [-4.25, 2.38, 54.65], [-0.74, 4.17, 52.81], [-4.53, 2.41, 52.33], [-1.87, 4.25, 52.32], [-3.0, 4.34, 51.84], [-4.85, -1.35, 50.03], [-3.34, 4.24, 49.55], [-0.68, 2.41, 49.55], [-1.81, 2.5, 49.07], [-3.66, 4.17, 47.25], [-2.15, 2.41, 46.77], [-4.79, 4.25, 46.77], [-0.62, 4.34, 46.29], [-2.42, 6.12, 44.44], [-0.92, 4.28, 44.0], [-3.57, 2.45, 44.04], [-4.73, 2.45, 43.65], [-1.11, 4.31, 41.62], [-4.9, 2.45, 41.34], [-2.31, 4.31, 41.31], [-3.5, 4.32, 41.02], [-8.49, 0.54, 58.09], [-7.1, -1.31, 57.74], [-9.68, 0.53, 57.82], [-5.58, 0.53, 57.52], [-7.22, 2.37, 55.41], [-5.73, 0.54, 55.12], [-8.39, -1.3, 55.03], [-9.56, -1.3, 54.65], [-6.04, 0.49, 52.81], [-9.83, -1.27, 52.33], [-7.17, 0.57, 52.32], [-8.3, 0.66, 51.84], [-10.16, 2.33, 50.03], [-8.64, 0.57, 49.55], [-5.98, -1.26, 49.55], [-7.11, -1.18, 49.07], [-8.97, 0.49, 47.25], [-7.45, -1.27, 46.77], [-10.1, 0.57, 46.77], [-5.92, 0.66, 46.29], [-7.71, 2.44, 44.44], [-6.22, 0.61, 44.0], [-8.88, -1.23, 44.04], [-10.05, -1.22, 43.64], [-6.41, 0.63, 41.62], [-10.21, -1.23, 41.33], [-7.62, 0.62, 41.33], [-8.8, 0.61, 41.04]], "largest_force_eV_per_A": 0.064}, "run_times": ["structure search with the learned potential PET-MAD and D3 (202 atoms): 504 s on 16 vCPUs (AMD EPYC).", "r²SCAN+rVV10 potentials and edges of a bulk crystal in our DFT code, 2 runs (4 to 9 atoms): 4 to 9 s each on 16 vCPUs (AMD EPYC).", "HSE06 band edges of a bulk crystal in our DFT code, 2 runs (4 to 9 atoms): 6 to 17 s each on 16 vCPUs (AMD EPYC).", "r²SCAN+rVV10 relaxation of a slab in our DFT code, 3 runs (90 to 202 atoms): 72 to 473 s each on 16 vCPUs (Intel Xeon).", "r²SCAN+rVV10 single point of a slab in our DFT code, 3 runs (90 to 202 atoms): 63 to 568 s each on 16 vCPUs (Intel Xeon)."]}